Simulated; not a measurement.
{"formula": "RaPaO2N", "space_group": "P4/mmm", "property": "Bader charges", "method": {"name": "r²SCAN, with Bader's analysis of the density", "program": "our DFT code", "known_error": "In our tests on over 100 crystals, our DFT code's and VASP's mean charges of an element differed by 0.01 e in the median, and by about 0.3 e at most, in perchlorates, where our DFT code's match a calculation with all the electrons."}, "notes": ["A Bader charge is not an oxidation state: in a salt it's usually smaller, and in an alloy it also counts how the atoms share the space.", "Our own script averages the atoms' charges, and gives any maximum of the density on a bond between two like atoms of a non-metal or metalloid to those atoms.", "The values leave out spin–orbit coupling.", "The remaining notes are on the crystal's structure and ground state.", "Nearly all the compounds of Ra from which the hull is built are copies of like elements' compounds, so a missing competing phase is likelier than usual.", "Few compounds of Pa have been made, so a missing competing phase is likelier than usual.", "Where empty 5f levels set the gap, that in r²SCAN can be far narrower than a hybrid functional's, and we haven't tested it against measurement.", "With spin–orbit coupling a gap in r²SCAN is usually too narrow, so it needn't be nearer the real one than the gap without."], "values": {"mean_charges_e": {"Ra": 1.58, "Pa": 2.74, "O": -1.35, "N": -1.62}, "mean_basin_volumes_Å3": {"Ra": 27.2, "Pa": 15.8, "O": 14.6, "N": 16.3}}, "structure": {"cell": {"a": 4.505, "c": 4.365}, "sites": [["Ra", "1a", 0, 0, 0], ["Pa", "1d", 0.5, 0.5, 0.5], ["O", "2e", 0, 0.5, 0.5], ["N", "1c", 0.5, 0.5, 0]], "relaxed_in": "r²SCAN", "starting_structure": "a guess, made by putting other elements into a known structure and scaling its cell"}, "ground_state": {"method": "r²SCAN", "program": "our DFT code", "energy_above_hull_meV_per_atom": 0, "magnetic_order": "none"}, "run_times": {"this_property": ["Our DFT code, r²SCAN single point with Bader charges (5 atoms, 384 k-points): 19 s on 4 vCPUs (Intel Xeon)."]}}